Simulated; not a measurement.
{"material": "amorphous Al₅₂Si₄₈ oxynitride with 13% N", "family": "silicate, aluminate and oxynitride glasses", "design": {"Al": 52, "Mg": 0, "Sr": 0, "La": 0, "Y": 0, "Sc": 0, "Ta": 0, "Ti": 0, "nitrogen": 13}, "nominal_atomic_percent": {"Al": 19.74, "Si": 18.23, "O": 53.97, "N": 8.06}, "method": "One small cell of this glass, which a learned potential quenched from the melt. r²SCAN in the DFT code relaxed the atoms without spin, in a cell whose volume the potential had set, and HSE06 was run on the result. A gap lies between a cell's highest filled and lowest empty levels at Γ, so tail and defect states count. The formation energy is from the elements' crystals and O₂ and N₂ molecules, with no correction. The quench is many orders of magnitude faster than any real melt's, and the glass has no hydrogen or pores, so a deposited film may be denser or lighter. This composition may crystallise, unmix or lose nitrogen when it is really melted.", "check_against_measurements": "None of these values has been checked against measurements.", "atoms_in_the_cell": {"Al": 16, "N": 6, "O": 43, "Si": 14}, "shows_crystalline_order": false, "formation_energy_ev_per_atom": -2.738, "r2scan_gap_ev": 4.086, "hse06_gap_ev": 5.065, "relaxation": {"converged": true, "steps": 6, "energy_change_ev": -0.077, "largest_force_left_ev_per_angstrom": 0.027}, "structure_from_the_learned_potential": {"cubic_cell_side_angstrom": 9.981, "positions_angstrom": {"Al": [[1.415, 5.257, 1.133], [7.094, 5.431, 2.984], [6.941, 3.392, 9.118], [2.684, 6.772, 3.695], [0.648, 2.394, 1.269], [4.612, 2.871, 7.134], [4.528, 2.266, 4.604], [8.899, 7.417, 9.968], [5.945, 6.346, 8.834], [3.797, 8.969, 9.379], [0.709, 9.493, 9.933], [7.325, 1.589, 6.375], [1.525, 2.414, 8.5], [5.362, 7.352, 3.635], [4.683, 5.621, 5.656], [7.332, 6.124, 6.076]], "N": [[9.964, 8.724, 3.809], [9.514, 8.634, 1.36], [6.356, 6.041, 4.532], [0.993, 4.221, 5.207], [7.901, 0.863, 2.693], [3.237, 5.346, 0.649]], "O": [[0.058, 5.984, 0.049], [2.345, 9.495, 5.334], [2.945, 2.489, 3.927], [4.7, 7.366, 9.736], [0.126, 9.127, 6.478], [4.86, 3.738, 5.613], [5.829, 5.969, 7.126], [4.096, 1.421, 6.187], [6.326, 2.53, 7.654], [8.749, 2.306, 5.671], [1.101, 3.841, 9.745], [8.075, 7.55, 6.713], [0.975, 1.296, 9.823], [3.122, 5.457, 6.591], [1.396, 7.001, 5.22], [0.213, 3.326, 7.596], [0.667, 5.719, 7.579], [4.049, 7.153, 4.808], [5.731, 6.188, 1.975], [3.766, 9.279, 7.664], [2.207, 8.704, 9.95], [5.234, 1.332, 2.723], [5.523, 4.544, 9.419], [8.5, 4.841, 6.088], [7.359, 6.959, 9.506], [0.585, 1.044, 2.401], [1.26, 3.788, 2.323], [8.335, 4.36, 8.898], [3.746, 7.52, 2.378], [7.168, 3.681, 2.764], [6.253, 1.349, 4.908], [9.407, 8.729, 8.813], [4.024, 2.769, 0.895], [8.966, 2.814, 1.034], [6.55, 2.226, 0.623], [4.723, 0.232, 0.266], [3.026, 5.07, 3.728], [1.223, 6.589, 2.476], [1.882, 1.185, 7.359], [6.12, 8.913, 3.576], [8.578, 6.375, 2.65], [7.764, 0.16, 7.218], [3.432, 3.247, 8.463]], "Si": [[9.933, 4.726, 8.76], [4.314, 6.563, 1.186], [2.029, 3.803, 3.839], [0.949, 8.653, 5.217], [1.583, 5.574, 6.221], [9.788, 7.438, 2.648], [6.462, 0.466, 3.522], [8.734, 8.877, 7.281], [7.726, 2.445, 1.926], [9.549, 3.637, 6.038], [5.043, 1.543, 1.079], [9.433, 9.924, 2.622], [2.985, 0.272, 6.667], [3.964, 4.041, 9.856]]}}, "structure_relaxed_by_dft": {"cubic_cell_side_angstrom": 9.981, "positions_angstrom": {"Al": [[1.412, 5.263, 1.121], [7.096, 5.44, 2.988], [6.94, 3.395, 9.11], [2.692, 6.778, 3.69], [0.647, 2.395, 1.28], [4.607, 2.886, 7.131], [4.517, 2.263, 4.612], [8.887, 7.432, 0.002], [5.951, 6.361, 8.824], [3.797, 8.953, 9.352], [0.722, 9.493, 9.93], [7.331, 1.58, 6.367], [1.486, 2.397, 8.498], [5.365, 7.362, 3.645], [4.684, 5.64, 5.656], [7.344, 6.121, 6.072]], "N": [[9.952, 8.723, 3.82], [9.528, 8.642, 1.368], [6.355, 6.049, 4.535], [0.992, 4.209, 5.208], [7.915, 0.874, 2.715], [3.24, 5.347, 0.656]], "O": [[0.055, 5.989, 0.04], [2.335, 9.5, 5.336], [2.947, 2.49, 3.913], [4.699, 7.364, 9.733], [0.13, 9.141, 6.492], [4.859, 3.738, 5.604], [5.835, 5.978, 7.125], [4.068, 1.433, 6.194], [6.326, 2.539, 7.646], [8.767, 2.265, 5.655], [1.093, 3.847, 9.743], [8.09, 7.533, 6.741], [0.972, 1.304, 9.847], [3.117, 5.462, 6.582], [1.396, 7.004, 5.213], [0.193, 3.321, 7.605], [0.655, 5.722, 7.57], [4.046, 7.163, 4.801], [5.729, 6.193, 1.974], [3.79, 9.245, 7.638], [2.214, 8.713, 9.931], [5.242, 1.322, 2.702], [5.528, 4.551, 9.419], [8.474, 4.801, 6.102], [7.348, 6.959, 9.537], [0.594, 1.052, 2.426], [1.259, 3.789, 2.316], [8.332, 4.366, 8.91], [3.745, 7.528, 2.374], [7.165, 3.69, 2.752], [6.233, 1.337, 4.901], [9.399, 8.737, 8.826], [4.05, 2.779, 0.895], [8.968, 2.797, 1.041], [6.567, 2.218, 0.613], [4.706, 0.243, 0.237], [3.02, 5.073, 3.737], [1.228, 6.597, 2.476], [1.883, 1.142, 7.405], [6.156, 8.908, 3.562], [8.582, 6.386, 2.64], [7.751, 0.149, 7.217], [3.431, 3.256, 8.462]], "Si": [[9.932, 4.73, 8.753], [4.321, 6.571, 1.189], [2.028, 3.809, 3.835], [0.941, 8.649, 5.235], [1.577, 5.57, 6.217], [9.793, 7.442, 2.647], [6.462, 0.46, 3.511], [8.734, 8.869, 7.293], [7.73, 2.442, 1.93], [9.545, 3.615, 6.033], [5.054, 1.531, 1.061], [9.448, 9.932, 2.634], [2.983, 0.255, 6.673], [3.968, 4.049, 9.852]]}}, "run_times": ["a learned potential's quench at 7 K/ps in LAMMPS, 4 melts to a run, 4 runs (398 to 400 atoms): 4,505 to 5,239 s each on 4 vCPUs (AMD EPYC).", "a learned potential's quench of 6 small cells in LAMMPS (79 atoms): 320 s on 4 vCPUs (AMD EPYC).", "r²SCAN relaxation, 6 runs (79 atoms): 16 to 63 s each on 16 vCPUs (AMD EPYC, Intel Xeon).", "r²SCAN single point, 6 runs (79 atoms): 7 to 12 s each on 16 vCPUs (AMD EPYC).", "HSE06 single point, 6 runs (79 atoms): 12 to 28 s each on 16 vCPUs (AMD EPYC, Intel Xeon)."]}